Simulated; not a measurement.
{"formula": "K2Cm2Ti3O10", "space_group": "I4/mmm", "property": "effective masses", "method": {"name": "r²SCAN without spin–orbit coupling or phonons, as the bare bands' conductivity masses, averaged over each edge's carriers at 300 K", "program": "The DFT code and BoltzTraP2 26.3.1"}, "notes": ["A carrier's mass is the harmonic mean over directions.", "The distance to the next band is the least at one k-point, among the states within 0.1 eV of the edge.", "The moments are held in their order, which a real crystal may have lost at 300 K. Another order, even of nearly the same energy, can halve or double a heavy mass.", "Values are capped at 50 mₑ. A heavier mass is only rough, and the interpolation's noise can make it far too light.", "In reality an actinide's 5f bands are much changed by spin–orbit coupling and by correlation, which are left out, so the figures for any edge that is made of them are only a rough guide.", "The remaining notes are on the crystal's structure and ground state.", "Nearly all the compounds of Cm from which the hull is built are copies of like elements' compounds, so a missing competing phase is likelier than usual.", "The gap in r²SCAN is typically 20 to 30% too narrow, by our tests.", "With spin–orbit coupling a gap in r²SCAN is usually too narrow, so it needn't be nearer the real one than the gap without.", "r²SCAN can choose the wrong magnetic order, or give one to a crystal that really has none."], "caution": "Some of these results are doubtful; see the notes after them.", "values": {"electron_mass_mₑ": 0.68, "electron_masses_by_direction_mₑ": {"in the ab plane": 0.45, "along c": "over 50"}, "electron_density_of_states_mass_mₑ": 1.2, "effective_density_of_conduction_states_at_300_K_per_cm3": 3.2e+19, "distance_to_the_next_conduction_band_of_its_spin_eV": 0.11, "hole_mass_mₑ": 5.0, "hole_masses_by_direction_mₑ": {"in the ab plane": 3.4, "along c": "over 50"}, "hole_density_of_states_mass_mₑ": 6.5, "effective_density_of_valence_states_at_300_K_per_cm3": 4.1e+20, "distance_to_the_next_valence_band_of_its_spin_eV": 0.0}, "structure": {"cell": {"a": 3.856, "c": 29.533}, "sites": [["K", "4e", 0, 0, 0.2921], ["Cm", "4e", 0, 0, 0.4281], ["Ti", "2a", 0, 0, 0], ["Ti", "4e", 0, 0, 0.1394], ["O", "4c", 0, 0.5, 0], ["O", "4e", 0, 0, 0.0646], ["O", "4e", 0, 0, 0.1986], ["O", "8g", 0, 0.5, 0.1257]], "relaxed_in": "r²SCAN", "starting_structure": "a guess, made by putting other elements into another crystal's structure, with its cell estimated from like compounds, by learned potentials and a fit to DFT's volumes"}, "ground_state": {"method": "r²SCAN", "program": "dft", "energy_above_hull_meV_per_atom": 15, "magnetic_order": "antiferromagnetic"}, "notes_on_the_results": {"notes": ["Electrons: 0.45 mₑ in the ab plane and over 99000 along c, with a harmonic mean of 0.68. Their density-of-states mass, with all bands and valleys, is 1.19 mₑ. At the edge's own wavevector, the next band of its spin lies 0.14 eV higher. Among the states within 0.1 eV of the edge, that vertical distance falls to about 0.11 eV.", "Holes: 3.36 mₑ in the ab plane and 250 along c, with a harmonic mean of 5.01. Their density-of-states mass, with all bands and valleys, is 6.49 mₑ. At the edge's own wavevector, the next band of its spin lies 0.01 eV lower. Among the states within 0.1 eV of the edge, that vertical distance falls to zero.", "The magnetic cell is twice as large as the crystal's primitive cell. That folds the bands, so the next band can be the same one, brought from another wavevector.", "The remaining notes are on the crystal's structure and ground state.", "The ground state's band edges weren't searched for again with spin–orbit coupling, so its gap with that may be too wide."], "on_the_method": {"known_error": "We have no test on magnets or on bands as narrow as its holes', whose masses depend strongly on the functional, and whose real carriers often hop as small polarons."}}, "run_times": {"this_property": ["r²SCAN single point with band energies, 9 runs (34 atoms, 100 k-points, spin-polarised): from 33 s (bands at 1 k-point) to 2.6 min (bands at 160 k-points) on 16 vCPUs, summing to 14 min.", "BoltzTraP2, band interpolation and Boltzmann transport (34 atoms, 20 bands, 354 irreducible k-points): 11 s on 4 vCPUs (Intel Xeon).", "Together these used 3.8 vCPU-hours."]}}